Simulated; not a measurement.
{"formula": "K2LiBe2F7", "space_group": "P-42_1m", "property": "orbital make-up of the electronic states", "method": {"name": "r²SCAN, with Löwdin's projections of the states", "program": "our DFT code", "known_error": "In our tests on 61 crystals, our DFT code and VASP agreed within 0.05 eV on a centre and 1 point on a share nine times in ten, but another choice of orbitals often changes a share by 10 to 60% of itself, and typically moves a centre by 0.1 eV, or by 0.3 for an early metal's d and 0.7 for a metal's p."}, "notes": ["Our DFT code projects the states on free atoms' orbitals, made orthogonal by Löwdin's method, and our own script averages over energy, so counts and shares are approximate.", "A shell's centre is the mean energy of the middle 80% of its filled states, over all its element's atoms, and its marks are the means around their 10% and 90% points. Its count includes its share of the bonds, so a formally empty shell has one too.", "What a shell has below the lowest energy that is counted, as in the 2s bands of N, O and F, is left out, so its count can be short.", "Energies are from the valence-band top, and states are counted down to −12 eV, or −17 for K 3p. A shell may have gaps between its marks, so its centre is a mean and needn't be a level. Weight in a distant band can pull a mark far out, and the centre too.", "The shares of the highest filled and the lowest empty state are means over any states that are degenerate with them. Those within 0.3 eV can differ, since a flatter band nearby can outweigh that state.", "The remaining notes are on the crystal's structure and ground state.", "The gap of a halide in r²SCAN is typically 25 to 35% too narrow, by our tests."], "caution": "Some of these results are doubtful; see the notes after them.", "values": {"filled_shells": {"K 3p": {"electrons_per_atom": 6.0, "centre_eV": -8.88, "lower_mark_eV": -9.0, "upper_mark_eV": -8.8}, "F 2p": {"electrons_per_atom": 5.7, "centre_eV": -1.21, "lower_mark_eV": -3.0, "upper_mark_eV": -0.2}}, "shares_within_0.3_eV_of_the_valence_band_top_percent": {"F 2p": 99, "the rest": 1}, "shares_within_0.3_eV_of_the_conduction_band_bottom_percent": {"F 2p": 1, "the rest": 99}, "shares_of_the_highest_filled_state_percent": {"F 2p": 100}, "shares_of_the_lowest_empty_state_percent": {"the rest": 100}}, "structure": {"cell": {"a": 7.905, "c": 5.249}, "sites": [["K", "4e", 0.1624, 0.6624, 0.4893], ["Li", "2a", 0, 0, 0], ["Be", "4e", 0.3626, 0.8626, 0.0446], ["F", "2c", 0, 0.5, 0.8653], ["F", "4e", 0.3593, 0.8593, 0.7556], ["F", "8f", 0.0789, 0.1946, 0.832]], "relaxed_in": "r²SCAN", "starting_structure": "a guess, made by putting other elements into another crystal's structure, and relaxing or resizing it with learned potentials"}, "ground_state": {"method": "r²SCAN", "program": "our DFT code", "energy_above_hull_meV_per_atom": 0, "magnetic_order": "none"}, "notes_on_the_results": {"notes": ["The highest energy at which K 3p holds most of the states is −8.77 eV, and the next band begins 4.40 eV above that.", "The rest of the states lies in shells that aren't named, such as most elements' outer s, or in no orbital, as between the atoms. At the conduction-band bottom it is so large that the named shells are a poor description. Most metals' empty p shells aren't projected on, so their neighbours' counts and shares take in part of that weight."]}, "run_times": {"this_property": ["Our DFT code, r²SCAN single point with density of states (24 atoms, 80 k-points, 539-point k-mesh for the density of states): 38 s on 16 vCPUs (Intel Xeon)."]}}